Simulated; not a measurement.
{"formula": "MgCo4B4", "space_group": "Cmme", "property": "orbital make-up of the electronic states", "method": {"name": "r²SCAN, with Löwdin's projections of the states", "program": "our DFT code", "known_error": "In our tests on 61 crystals, our DFT code and VASP agreed within 0.05 eV on a centre and 1 point on a share nine times in ten, but another choice of orbitals often changes a share by 10 to 60% of itself, and typically moves a centre by 0.1 eV, or by 0.3 for an early metal's d and 0.7 for a metal's p."}, "notes": ["Our DFT code projects the states on free atoms' orbitals, made orthogonal by Löwdin's method, and our own script averages over energy, so counts and shares are approximate.", "A shell's centre is the mean energy of the middle 80% of its filled states, over all its element's atoms, and its marks are the means around their 10% and 90% points. Its count includes its share of the bonds, so a formally empty shell has one too.", "Energies are from the Fermi level, and states are counted down to −12 eV, or −17 for B 2p. A shell may have gaps between its marks, so its centre is a mean and needn't be a level. Weight in a distant band can pull a mark far out, and the centre too.", "Densities of states are of both spins, and are converged to about 5%, except beside narrow peaks and in dips. Those at the Fermi level are averaged over about 0.1 eV, so beside a steep edge they take in its tail.", "The rest of the states lies in shells that aren't named, such as most elements' outer s, or in no orbital, as between the atoms. Most metals' empty p shells aren't projected on, so their neighbours' counts and shares take in part of that weight.", "The remaining notes are on the crystal's structure and ground state.", "r²SCAN can give a metal moments that are too large, or that the real one lacks, and can choose the wrong order."], "structure": {"cell": {"a": 9.43, "b": 9.435, "c": 3.86}, "sites": [["Mg", "4a", 0.25, 0, 0], ["Co", "8m", 0, 0.1198, 0.3624], ["Co", "8n", 0.1294, 0.25, 0.8625], ["B", "8m", 0, 0.0729, 0.8572], ["B", "8n", 0.1783, 0.25, 0.3578]], "relaxed_in": "r²SCAN", "starting_structure": "a guess, made by putting other elements into a known structure and scaling its cell"}, "values": {"filled_shells": {"Co 3d": {"electrons_per_atom": 7.9, "centre_eV": -2.54, "lower_mark_eV": -5.2, "upper_mark_eV": -0.7}, "B 2p": {"electrons_per_atom": 2.7, "centre_eV": -4.81, "lower_mark_eV": -8.5, "upper_mark_eV": -2.3}}, "states_at_the_fermi_level_per_eV_per_atom": 0.34, "mean_states_per_eV_per_atom_in_ranges_from_the_fermi_level": {"−1.5 to 0 eV": 0.74, "−0.3 to 0 eV": 0.33, "0 to 0.3 eV": 0.36, "0 to 1.5 eV": 0.42}, "shares_at_the_fermi_level_percent": {"Co 3d": 82, "B 2p": 11, "the rest": 8}, "states_at_the_fermi_level_per_eV_per_atom_of_its_element": {"Co 3d": 0.63, "B 2p": 0.081}}, "ground_state": {"method": "r²SCAN", "program": "our DFT code", "energy_above_hull_meV_per_atom": 0, "magnetic_order": "antiferromagnetic"}, "notes_on_the_results": {"notes": ["Within 1.5 eV of the Fermi level the density of states, per eV and atom and averaged over about 0.1 eV, is highest (1.18) at −0.90 eV. Within 1.5 eV of the Fermi level it is lowest (0.28) at +0.45 eV.", "The remaining notes are on the crystal's structure and ground state.", "The crystal's relaxation began in space group P4_2/n with 18 atoms in the primitive cell, and didn't keep that symmetry."]}, "run_times": {"this_property": ["Our DFT code, r²SCAN single point with density of states (36 atoms, 6×6×6 k-mesh, 11×11×11 k-mesh for the density of states, spin-polarised): 6.3 min on 16 vCPUs (Intel Xeon)."]}}